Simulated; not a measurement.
{"material": "P6₃/mmc AuSn(0001) on Cmc2₁ Si₂N₂O(100)", "family": "metals on semiconductors and insulators", "design": {"substrate": "Si2N2O", "film": "AuSn", "fit": 1}, "method": "One abrupt interface between two stoichiometric slabs in vacuum, at 0 K, with the film strained to the substrate. Indices are on the axes of each space group's standard setting. Each crystal was relaxed beforehand in r²SCAN+rVV10 in VASP. The learned potential PET-MAD ranked its faces and endings, and with D3 chose the arrangement, and but for magnetic metals and some other magnets set the film's thinning and inner displacements and each slab's far face, which DFT holds as they are. r²SCAN+rVV10 in our DFT code (PAW, 480 eV, dipole correction) relaxed up to 6 Å on each side of the interface, and the same atoms of each slab alone, for up to three pairs of endings. The values are those of the pair with the highest work of separation less the cost of its two cuts, which is the potential's less what the bare slabs gain in DFT. That pair's bare substrate is then looked up in a table, made once beforehand, of the slabs that this library's calculations relaxed for the same cut of that face. The lowest in the same cell and on the same k-mesh is taken, unless one on another mesh, or in a smaller cell that tiles this one, is clearly lower. Any with more paired anions is passed over. The table's slab is run as it stands, in this cell and on this k-mesh, and here it's 0.39 J/m² lower than the search's own. So the work of separation, the substrate's bare levels and the dipole are that slab's. The bare film is the search's own, and may not be its lowest. The field that carries the joined cell's band edges to the interface is still fitted with the search's own slab. Band edges are those of the unstrained bulk crystals in HSE06, plus any spin–orbit shift, lined up by the atoms' potentials in each slab's middle, and followed to the interface along any field there.", "check_against_measurements": {"summary": "The barriers were compared with published measurements on 249 pairs, whatever face was measured and with a pair's two barriers related by its measured gap, and were 0.45 eV off for electrons and 0.53 for holes (root mean square), with the largest misses on wide gaps. Their differences between two substrates under one metal beat predicting none, though for electrons only narrowly without the gaps of over 5 eV, but those between two metals on one substrate didn't: they were 0.44 eV off against 0.38, though 70% of those measured at 0.2 eV or more had the right sign. The works were compared with those of 62 pairs, mostly from liquid drops on ceramics or glass and then raised by 28% (the median by which the solid metals' calculated surface energies exceed their liquids' measured surface tensions), and were 0.76 J/m² too high on average, most of all on nitrides, SiC and diamond, and their differences were worse than predicting none (1.04 against 0.54 J/m²). The dipole is unchecked. Where two metals' barriers were calculated to differ by 0.65 eV or more, the measured difference was typically a third of that, so a ranking of metals is the calculation's, and may not hold in real contacts. The 25 electron barriers that were calculated at 0.6 eV or less, with 1.5 eV or more for holes, were 0.5 eV too low on average. About a fifth of the library was added after this comparison: most of its magnets, ordered alloys and semimetals, every crystal of over 24 atoms, and those with Pr, Nd or a noble gas. Eleven electron barriers with those metals, seven of them Cr's, were then 0.77 eV off, or 0.43 without Cr on BN, which was 2.2 eV too low. Three more were stopped unfinished.", "properties": {"electron barrier": {"bar": "missed, with an error in a change of substrate of 0.63 eV, against a bar of 0.40 and 1.31 for predicting no change", "least_change_taken_as_resolved": "0.65 eV"}, "hole barrier": {"bar": "missed, with an error in a change of substrate of 0.80 eV, against a bar of 0.40 and 1.71 for predicting no change", "least_change_taken_as_resolved": "0.8 eV"}}, "failed": {"a barrier's change between two metals on one substrate": "an error of 0.44 eV, against a bar of 0.40 and 0.38 for predicting no change", "work of separation": "an error in a change of 1.04 J/m², against a bar of 0.45 and 0.54 for predicting no change"}}, "known_limit": "Against measurements of liquid metals on crystals with a gap, this method's works of separation did worse than predicting no change. They are those of ideal, clean faces, and can be many times the measured ones, above all on diamond, SiC and nitrides.", "warnings": ["Nothing tests how far the two crystals would react in time, or whether this interface could be grown. Other faces, endings or oxygen contents can give very different values."], "caution": "Some of these results are doubtful; see the notes after them.", "substrate": {"formula": "Si2N2O", "space_group": "Cmc2_1", "lattice_lengths_A": [8.874, 5.489, 4.849], "face": "(100)", "cells_in_the_ending": 1, "outer_planes_before_relaxing": "O, Si₂ at 1.6 Å, N₂ at 1.9 Å, N₂ at 2.5 Å (the cut goes through a plane of O₂, and leaves it partly filled, with O)", "on_the_relaxed_bare_face": "each element's outermost atom lies at a depth of 0.0 Å for O, 1.2 Å for Si and 1.4 Å for N", "hse06_gap_eV": 6.65, "r2scan_rvv10_gap_without_spin_orbit_coupling_eV": 5.54, "spin_orbit_coupling_included": false, "bare_ionisation_energy_eV": 8.06, "bare_electron_affinity_eV": 1.41}, "film": {"formula": "AuSn", "space_group": "P6_3/mmc", "lattice_lengths_A": [4.334, 4.334, 5.586], "face": "(0001)", "cells_in_the_ending": 1, "outer_planes_before_relaxing": "Au, Sn at 1.4 Å, Au at 2.8 Å", "on_the_relaxed_bare_face": "each element's outermost atom lies at a depth of 0.0 Å for Sn and 0.1 Å for Au", "note": "The lattice lengths are the unstrained crystal's, and the bare levels the strained film's.", "bare_work_function_eV": null}, "fit": "7 cells of AuSn(0001) on 4 of Si₂N₂O(100), with [1-540] along [010], in 106.5 Å² and 270 atoms; the film is strained by −2.4% and −4.3% in the plane and +4.3% along its normal", "values": {"electron_barrier_eV": 3.83, "hole_barrier_eV": 2.82, "work_of_separation_J_per_m2": null, "shortest_distance_across_A": 2.1, "interface_dipole_eV": null}, "standard_errors": {}, "definitions": {"electron_barrier_eV": "The substrate's conduction edge less the Fermi level.", "hole_barrier_eV": "The Fermi level less the substrate's valence edge.", "work_of_separation_J_per_m2": "The energy to part the interface into two relaxed slabs, with the film still strained.", "shortest_distance_across_A": "The shortest distance between an atom of the substrate and one of the film.", "interface_dipole_eV": "How far joining raises the film's levels against the substrate's, from where a common vacuum level puts them."}, "search": ["Si₂N₂O ends, before relaxing and in one cell of its face, in O, Si₂ at 1.6 Å, N₂ at 1.9 Å, N₂ at 2.5 Å (the cut goes through a plane of O₂, and leaves it partly filled, with O)", "AuSn ends, before relaxing and in one cell of its face, in Au, Sn at 1.4 Å, Au at 2.8 Å"], "other_endings": ["with AuSn ending in Sn, Au at 1.4 Å, Sn at 2.8 Å, the search's own cells rank 0.29 J/m² behind in the same DFT, and that pair was taken no further"], "bonding": "shortest distance across 2.10 Å (Sn–O, the film's atom first); contacts within 1.17 times their covalent radii and 0.7 Å of both atoms' shortest: Sn–O 4.7 per nm² at 2.10–2.24 Å, Au–O 0.9 per nm² at 2.33 Å, Au–Si 3.8 per nm² at 2.39–2.42 Å", "structure": {"cell_A": [[0.0, 10.979, 0.0], [-9.698, -5.489, 0.0], [0.0, 0.0, 50.4]], "symbols": "O Si Si N N N N Si Si O O Si Si N N N N Si Si O O Si Si N N N N Si Si O O Si Si N N N N Si Si O O Si Si N N N N Si Si O O Si Si N N N N Si Si O O Si Si N N N N Si Si O O Si Si N N N N Si Si O O Si Si N N N N Si Si O O Si Si N N N N Si Si O O Si Si N N N N Si Si O O Si Si N N N N Si Si O O Si Si N N N N Si Si O O Si Si N N N N Si Si O O Si Si N N N N Si Si O O Si Si N N N N Si Si O O Si Si N N N N Si Si O O Si Si N N N N Si Si O O Si Si N N N N Si Si O O Si Si N N N N Si Si O Sn Au Sn Au Sn Au Sn Au Sn Au Sn Au Sn Au Sn Au Sn Au Sn Au Sn Au Sn Au Sn Au Sn Au Sn Au Sn Au Sn Au Sn Au Sn Au Sn Au Sn Au Sn Au Sn Au Sn Au Sn Au Sn Au Sn Au Sn Au Sn Au Sn Au Sn Au Sn Au Sn Au Sn Au Sn Au", "substrate_atoms": 200, "positions_from_the_learned_potential_A": [[-4.51, 1.61, 7.19], [-9.64, -3.61, 8.66], [-2.45, 3.49, 9.21], [-1.63, 2.06, 9.23], [-4.09, 3.45, 9.25], [-4.1, 0.74, 9.84], [-1.65, 4.84, 9.75], [-2.44, 0.85, 10.15], [-9.67, -0.77, 10.15], [-4.63, 4.32, 11.72], [-2.14, 1.15, 11.72], [-0.0, 4.66, 13.29], [-2.43, 0.83, 13.29], [-1.68, 4.81, 13.65], [-4.1, 0.68, 13.65], [-4.1, 3.43, 14.23], [-1.68, 2.06, 14.23], [-2.43, 3.57, 14.59], [-0.0, 1.91, 14.59], [-4.59, 1.57, 16.16], [-2.17, 3.92, 16.16], [-0.0, 1.91, 17.73], [-2.43, 3.57, 17.73], [-1.68, 2.06, 18.09], [-4.1, 3.43, 18.09], [-4.1, 0.68, 18.66], [-1.68, 4.81, 18.66], [-2.43, 0.83, 19.03], [-0.0, 4.66, 19.03], [-4.59, 4.32, 20.59], [-2.17, 1.17, 20.59], [-0.0, 4.66, 22.16], [-2.43, 0.83, 22.16], [-1.68, 4.81, 22.52], [-4.1, 0.68, 22.52], [-4.1, 3.43, 23.1], [-1.68, 2.06, 23.1], [-2.43, 3.57, 23.46], [-0.0, 1.91, 23.46], [-4.59, 1.58, 25.03], [-2.2, 3.91, 25.04], [-0.01, 1.91, 26.59], [-2.42, 3.57, 26.61], [-1.68, 2.06, 26.97], [-4.1, 3.41, 26.99], [-4.12, 0.65, 27.52], [-1.66, 4.81, 27.51], [-2.45, 0.85, 27.94], [-9.69, -0.85, 27.95], [-2.42, 1.28, 29.5], [-4.51, 7.1, 7.19], [-9.64, 1.88, 8.66], [-2.45, 8.98, 9.21], [-1.63, 7.55, 9.23], [-4.09, -2.04, 9.25], [-4.1, 6.23, 9.84], [-1.65, -0.65, 9.75], [-2.44, 6.34, 10.15], [-9.67, 4.72, 10.15], [-4.63, -1.17, 11.72], [-2.14, 6.63, 11.72], [-0.0, 10.15, 13.29], [-2.43, 6.32, 13.29], [-1.68, -0.68, 13.65], [-4.1, 6.17, 13.65], [-4.1, -2.06, 14.23], [-1.68, 7.55, 14.23], [-2.43, 9.06, 14.59], [-0.0, 7.4, 14.59], [-4.59, 7.06, 16.16], [-2.17, 9.4, 16.16], [-0.0, 7.4, 17.73], [-2.43, 9.06, 17.73], [-1.68, 7.55, 18.09], [-4.1, -2.06, 18.09], [-4.1, 6.17, 18.66], [-1.68, -0.68, 18.66], [-2.43, 6.32, 19.03], [-0.0, 10.15, 19.03], [-4.59, -1.17, 20.59], [-2.17, 6.66, 20.59], [-0.0, 10.15, 22.16], [-2.43, 6.32, 22.16], [-1.68, -0.68, 22.52], [-4.1, 6.17, 22.52], [-4.1, -2.06, 23.1], [-1.68, 7.55, 23.1], [-2.43, 9.06, 23.46], [-0.0, 7.4, 23.46], [-4.59, 7.04, 25.02], [-2.16, 9.41, 25.03], [-9.68, 1.91, 26.62], [-2.4, 9.07, 26.6], [-1.66, 7.55, 26.94], [-4.08, -2.1, 26.93], [-4.1, 6.14, 27.54], [-1.68, -0.67, 27.56], [-2.42, 6.32, 27.88], [-0.01, 10.18, 27.96], [-2.21, 6.67, 29.45], [-9.36, -3.88, 7.19], [-4.79, 7.37, 8.66], [-7.3, -2.0, 9.21], [-6.48, -3.42, 9.23], [-8.94, -2.04, 9.25], [-8.95, -4.75, 9.84], [-6.49, -0.65, 9.75], [-7.29, 6.34, 10.15], [-4.82, -0.77, 10.15], [-9.47, -1.17, 11.72], [-6.99, 6.63, 11.72], [-4.85, -0.83, 13.29], [-7.27, 6.32, 13.29], [-6.52, -0.68, 13.65], [-8.95, -4.81, 13.65], [-8.95, -2.06, 14.23], [-6.52, -3.43, 14.23], [-7.27, -1.91, 14.59], [-4.85, 7.4, 14.59], [-9.44, -3.92, 16.16], [-7.02, -1.57, 16.16], [-4.85, 7.4, 17.73], [-7.27, -1.91, 17.73], [-6.52, -3.43, 18.09], [-8.95, -2.06, 18.09], [-8.95, -4.81, 18.66], [-6.52, -0.68, 18.66], [-7.27, 6.32, 19.03], [-4.85, -0.83, 19.03], [-9.44, -1.17, 20.59], [-7.02, 6.66, 20.59], [-4.85, -0.83, 22.16], [-7.27, 6.32, 22.16], [-6.52, -0.68, 22.52], [-8.95, -4.81, 22.52], [-8.95, -2.06, 23.1], [-6.52, -3.43, 23.1], [-7.27, -1.91, 23.46], [-4.85, 7.4, 23.46], [-9.45, -3.9, 25.03], [-7.03, -1.58, 25.02], [-4.84, 7.37, 26.59], [-7.27, -1.94, 26.57], [-6.51, -3.45, 26.94], [-8.94, -2.07, 26.97], [-8.93, -4.81, 27.49], [-6.5, -0.71, 27.48], [-7.27, 6.32, 27.93], [-4.83, -0.89, 27.89], [-7.07, 6.71, 29.49], [-9.36, 1.61, 7.19], [-4.79, 1.88, 8.66], [-7.3, 3.49, 9.21], [-6.48, 2.06, 9.23], [-8.94, 3.45, 9.25], [-8.95, 0.74, 9.84], [-6.49, 4.84, 9.75], [-7.29, 0.85, 10.15], [-4.82, 4.72, 10.15], [-9.47, 4.32, 11.72], [-6.99, 1.15, 11.72], [-4.85, 4.66, 13.29], [-7.27, 0.83, 13.29], [-6.52, 4.81, 13.65], [-8.95, 0.68, 13.65], [-8.95, 3.43, 14.23], [-6.52, 2.06, 14.23], [-7.27, 3.57, 14.59], [-4.85, 1.91, 14.59], [-9.44, 1.57, 16.16], [-7.02, 3.92, 16.16], [-4.85, 1.91, 17.73], [-7.27, 3.57, 17.73], [-6.52, 2.06, 18.09], [-8.95, 3.43, 18.09], [-8.95, 0.68, 18.66], [-6.52, 4.81, 18.66], [-7.27, 0.83, 19.03], [-4.85, 4.66, 19.03], [-9.44, 4.32, 20.59], [-7.02, 1.17, 20.59], [-4.85, 4.66, 22.16], [-7.27, 0.83, 22.16], [-6.52, 4.81, 22.52], [-8.95, 0.68, 22.52], [-8.95, 3.43, 23.1], [-6.52, 2.06, 23.1], [-7.27, 3.57, 23.46], [-4.85, 1.91, 23.46], [-9.43, 1.6, 25.04], [-7.05, 3.92, 25.04], [-4.86, 1.91, 26.59], [-7.28, 3.58, 26.61], [-6.53, 2.06, 26.95], [-8.95, 3.43, 27.03], [-8.92, 0.67, 27.57], [-6.52, 4.81, 27.55], [-7.22, 0.8, 27.91], [-4.85, 4.63, 27.97], [-6.83, 1.01, 29.46], [-0.66, 2.22, 43.21], [-0.19, 10.83, 41.85], [-8.02, -4.09, 40.34], [-0.18, 10.82, 38.86], [-0.66, 2.22, 37.4], [-0.18, 10.82, 35.94], [-7.93, -4.05, 34.54], [-0.05, 10.81, 33.1], [-1.12, 1.81, 31.07], [-9.55, 4.92, 30.37], [-3.43, 5.35, 43.21], [-2.96, 2.98, 41.85], [-1.09, 4.53, 40.34], [-2.95, 2.98, 38.86], [-3.43, 5.35, 37.4], [-2.95, 2.98, 35.94], [-1.21, 4.45, 34.42], [-3.21, 2.69, 32.74], [-2.27, 5.13, 30.94], [-4.7, 4.08, 30.31], [-8.97, 0.65, 43.21], [-8.5, -1.72, 41.85], [-6.64, -0.17, 40.34], [-8.5, -1.72, 38.86], [-8.97, 0.65, 37.4], [-8.49, -1.72, 35.94], [-6.61, -0.22, 34.58], [-8.66, -1.8, 33.02], [-8.79, 0.84, 32.03], [-9.49, -1.37, 30.31], [-6.2, -2.49, 43.21], [-5.73, 6.12, 41.85], [-3.86, 7.67, 40.34], [-5.73, 6.12, 38.86], [-6.2, -2.49, 37.4], [-5.72, 6.12, 35.94], [-3.94, 7.69, 34.59], [-5.97, -2.58, 32.78], [-7.02, -2.37, 30.3], [-4.47, 6.17, 32.24], [-2.04, 9.28, 43.21], [-1.57, 6.9, 41.85], [-9.41, 2.96, 40.34], [-1.57, 6.9, 38.86], [-2.04, 9.28, 37.4], [-1.57, 6.9, 35.94], [-9.37, 2.89, 34.51], [-1.72, 6.9, 33.06], [-2.13, 9.3, 31.76], [-0.29, 7.75, 30.07], [-7.59, 4.57, 43.21], [-7.11, 2.2, 41.85], [-5.25, 3.75, 40.34], [-7.11, 2.2, 38.86], [-7.58, 4.57, 37.4], [-7.11, 2.2, 35.94], [-5.2, 3.81, 34.58], [-6.44, 2.01, 32.93], [-6.98, 5.03, 32.17], [-7.42, 3.1, 30.45], [-4.82, 1.43, 43.21], [-4.34, -0.94, 41.85], [-2.48, 0.61, 40.34], [-4.34, -0.94, 38.86], [-4.81, 1.43, 37.4], [-4.34, -0.94, 35.94], [-2.44, 0.64, 34.57], [-4.36, -0.21, 32.82], [-4.88, 1.36, 30.47], [-4.48, -1.4, 30.23]], "relaxed_positions_A": [[-4.51, 1.61, 7.19], [-9.64, -3.61, 8.66], [-2.45, 3.49, 9.21], [-1.63, 2.06, 9.23], [-4.09, 3.45, 9.25], [-4.1, 0.74, 9.84], [-1.65, 4.84, 9.75], [-2.44, 0.85, 10.15], [-9.67, -0.77, 10.15], [-4.63, 4.32, 11.72], [-2.14, 1.15, 11.72], [-0.0, 4.66, 13.29], [-2.43, 0.83, 13.29], [-1.68, 4.81, 13.65], [-4.1, 0.68, 13.65], [-4.1, 3.43, 14.23], [-1.68, 2.06, 14.23], [-2.43, 3.57, 14.59], [-0.0, 1.91, 14.59], [-4.59, 1.57, 16.16], [-2.17, 3.92, 16.16], [-0.0, 1.91, 17.73], [-2.43, 3.57, 17.73], [-1.68, 2.06, 18.09], [-4.1, 3.43, 18.09], [-4.1, 0.68, 18.66], [-1.68, 4.81, 18.66], [-2.43, 0.83, 19.03], [-0.0, 4.66, 19.03], [-4.59, 4.32, 20.59], [-2.17, 1.17, 20.59], [-0.0, 4.66, 22.16], [-2.43, 0.83, 22.16], [-1.68, 4.81, 22.52], [-4.1, 0.68, 22.52], [-4.1, 3.43, 23.1], [-1.68, 2.06, 23.1], [-2.43, 3.57, 23.46], [-0.0, 1.91, 23.46], [-4.59, 1.58, 25.03], [-2.18, 3.93, 25.03], [-0.0, 1.93, 26.59], [-2.42, 3.59, 26.6], [-1.67, 2.08, 26.95], [-4.1, 3.43, 26.97], [-4.12, 0.68, 27.53], [-1.67, 4.83, 27.52], [-2.44, 0.88, 27.93], [-9.69, -0.84, 27.97], [-2.38, 1.32, 29.48], [-4.51, 7.1, 7.19], [-9.64, 1.88, 8.66], [-2.45, 8.98, 9.21], [-1.63, 7.55, 9.23], [-4.09, -2.04, 9.25], [-4.1, 6.23, 9.84], [-1.65, -0.65, 9.75], [-2.44, 6.34, 10.15], [-9.67, 4.72, 10.15], [-4.63, -1.17, 11.72], [-2.14, 6.63, 11.72], [-0.0, 10.15, 13.29], [-2.43, 6.32, 13.29], [-1.68, -0.68, 13.65], [-4.1, 6.17, 13.65], [-4.1, -2.06, 14.23], [-1.68, 7.55, 14.23], [-2.43, 9.06, 14.59], [-0.0, 7.4, 14.59], [-4.59, 7.06, 16.16], [-2.17, 9.4, 16.16], [-0.0, 7.4, 17.73], [-2.43, 9.06, 17.73], [-1.68, 7.55, 18.09], [-4.1, -2.06, 18.09], [-4.1, 6.17, 18.66], [-1.68, -0.68, 18.66], [-2.43, 6.32, 19.03], [-0.0, 10.15, 19.03], [-4.59, -1.17, 20.59], [-2.17, 6.66, 20.59], [-0.0, 10.15, 22.16], [-2.43, 6.32, 22.16], [-1.68, -0.68, 22.52], [-4.1, 6.17, 22.52], [-4.1, -2.06, 23.1], [-1.68, 7.55, 23.1], [-2.43, 9.06, 23.46], [-0.0, 7.4, 23.46], [-4.59, 7.04, 25.02], [-2.15, 9.42, 25.03], [-9.68, 1.93, 26.63], [-2.4, 9.09, 26.6], [-1.66, 7.57, 26.96], [-4.08, -2.07, 26.93], [-4.11, 6.16, 27.53], [-1.69, -0.64, 27.55], [-2.44, 6.34, 27.89], [-0.01, 10.2, 28.02], [-2.26, 6.7, 29.46], [-9.36, -3.88, 7.19], [-4.79, 7.37, 8.66], [-7.3, -2.0, 9.21], [-6.48, -3.42, 9.23], [-8.94, -2.04, 9.25], [-8.95, -4.75, 9.84], [-6.49, -0.65, 9.75], [-7.29, 6.34, 10.15], [-4.82, -0.77, 10.15], [-9.47, -1.17, 11.72], [-6.99, 6.63, 11.72], [-4.85, -0.83, 13.29], [-7.27, 6.32, 13.29], [-6.52, -0.68, 13.65], [-8.95, -4.81, 13.65], [-8.95, -2.06, 14.23], [-6.52, -3.43, 14.23], [-7.27, -1.91, 14.59], [-4.85, 7.4, 14.59], [-9.44, -3.92, 16.16], [-7.02, -1.57, 16.16], [-4.85, 7.4, 17.73], [-7.27, -1.91, 17.73], [-6.52, -3.43, 18.09], [-8.95, -2.06, 18.09], [-8.95, -4.81, 18.66], [-6.52, -0.68, 18.66], [-7.27, 6.32, 19.03], [-4.85, -0.83, 19.03], [-9.44, -1.17, 20.59], [-7.02, 6.66, 20.59], [-4.85, -0.83, 22.16], [-7.27, 6.32, 22.16], [-6.52, -0.68, 22.52], [-8.95, -4.81, 22.52], [-8.95, -2.06, 23.1], [-6.52, -3.43, 23.1], [-7.27, -1.91, 23.46], [-4.85, 7.4, 23.46], [-9.43, -3.91, 25.03], [-7.01, -1.55, 25.01], [-4.84, 7.39, 26.58], [-7.28, -1.91, 26.57], [-6.52, -3.41, 26.94], [-8.95, -2.04, 26.94], [-8.94, -4.78, 27.52], [-6.5, -0.7, 27.49], [-7.27, 6.34, 27.9], [-4.82, -0.87, 27.92], [-6.99, 6.76, 29.47], [-9.36, 1.61, 7.19], [-4.79, 1.88, 8.66], [-7.3, 3.49, 9.21], [-6.48, 2.06, 9.23], [-8.94, 3.45, 9.25], [-8.95, 0.74, 9.84], [-6.49, 4.84, 9.75], [-7.29, 0.85, 10.15], [-4.82, 4.72, 10.15], [-9.47, 4.32, 11.72], [-6.99, 1.15, 11.72], [-4.85, 4.66, 13.29], [-7.27, 0.83, 13.29], [-6.52, 4.81, 13.65], [-8.95, 0.68, 13.65], [-8.95, 3.43, 14.23], [-6.52, 2.06, 14.23], [-7.27, 3.57, 14.59], [-4.85, 1.91, 14.59], [-9.44, 1.57, 16.16], [-7.02, 3.92, 16.16], [-4.85, 1.91, 17.73], [-7.27, 3.57, 17.73], [-6.52, 2.06, 18.09], [-8.95, 3.43, 18.09], [-8.95, 0.68, 18.66], [-6.52, 4.81, 18.66], [-7.27, 0.83, 19.03], [-4.85, 4.66, 19.03], [-9.44, 4.32, 20.59], [-7.02, 1.17, 20.59], [-4.85, 4.66, 22.16], [-7.27, 0.83, 22.16], [-6.52, 4.81, 22.52], [-8.95, 0.68, 22.52], [-8.95, 3.43, 23.1], [-6.52, 2.06, 23.1], [-7.27, 3.57, 23.46], [-4.85, 1.91, 23.46], [-9.42, 1.61, 25.05], [-7.05, 3.93, 25.04], [-4.86, 1.92, 26.59], [-7.29, 3.59, 26.62], [-6.53, 2.08, 26.95], [-8.96, 3.45, 27.04], [-8.92, 0.7, 27.6], [-6.53, 4.83, 27.55], [-7.22, 0.82, 27.93], [-4.86, 4.64, 27.97], [-6.78, 1.02, 29.47], [-0.76, 2.15, 43.25], [-0.29, 10.76, 41.88], [-8.12, -4.16, 40.38], [-0.28, 10.76, 38.9], [-0.76, 2.15, 37.44], [-0.28, 10.76, 35.98], [-8.02, -4.14, 34.48], [-0.19, 10.69, 33.15], [-1.05, 1.78, 31.04], [-9.59, 4.82, 30.43], [-3.53, 5.29, 43.25], [-3.06, 2.92, 41.88], [-1.19, 4.46, 40.38], [-3.06, 2.91, 38.9], [-3.53, 5.29, 37.44], [-3.05, 2.91, 35.98], [-1.24, 4.35, 34.44], [-3.14, 2.71, 32.67], [-2.26, 5.17, 30.92], [-4.71, 4.09, 30.29], [-9.07, 0.58, 43.25], [-8.6, -1.79, 41.88], [-6.74, -0.24, 40.38], [-8.6, -1.79, 38.9], [-9.07, 0.58, 37.44], [-8.59, -1.79, 35.98], [-6.72, -0.24, 34.67], [-8.57, -1.77, 33.01], [-8.73, 0.89, 32.17], [-9.5, -1.31, 30.32], [-6.3, -2.55, 43.25], [-5.83, 6.05, 41.88], [-3.97, 7.6, 40.38], [-5.83, 6.05, 38.9], [-6.3, -2.55, 37.44], [-5.82, 6.05, 35.98], [-4.02, 7.64, 34.59], [-6.04, -3.12, 32.57], [-7.0, -2.16, 30.23], [-4.4, 5.51, 32.72], [-2.15, 9.21, 43.25], [-1.67, 6.84, 41.88], [-9.51, 2.9, 40.38], [-1.67, 6.84, 38.9], [-2.14, 9.21, 37.44], [-1.67, 6.84, 35.98], [-9.41, 2.8, 34.49], [-1.77, 6.8, 33.13], [-2.16, 9.16, 31.75], [-0.22, 7.62, 30.12], [-7.69, 4.5, 43.25], [-7.21, 2.13, 41.88], [-5.35, 3.68, 40.38], [-7.21, 2.13, 38.9], [-7.68, 4.5, 37.44], [-7.21, 2.13, 35.98], [-5.28, 3.71, 34.63], [-6.03, 1.71, 32.88], [-6.98, 5.57, 31.36], [-7.42, 3.03, 30.82], [-4.92, 1.37, 43.25], [-4.44, -1.0, 41.88], [-2.58, 0.54, 40.38], [-4.44, -1.01, 38.9], [-4.91, 1.37, 37.44], [-4.44, -1.01, 35.98], [-2.57, 0.6, 34.43], [-4.5, -0.84, 33.04], [-4.84, 1.34, 30.4], [-4.44, -1.34, 30.26]], "largest_force_eV_per_A": 0.076}, "notes_on_the_results": {"warnings": ["Alone, the slab of Si₂N₂O has states deep in its gap, as a face that isn't fully reconstructed does. Its bare levels, the dipole and the work may therefore be far from a real surface's, and so may the line-up where the crystals hardly bond.", "The joined cell has rearranged, moving an atom of Au in AuSn by 3.0 Å, and another search could end elsewhere.", "Alone, the slab of Si₂N₂O has rearranged, moving an atom of O by 1.6 Å. Its bare levels are that slab's, and the work is measured against it.", "Alone, the slab of AuSn has rearranged, moving an atom of Au by 3.1 Å. Its bare levels are that slab's, and the work is measured against it.", "The method joins the film to the table's slab again only where under 0.5 J/m² of work is left, so this joined cell is the search's own, and may not be the lowest. A lower one would have a higher work, and could have another line-up and dipole.", "The comparison with measurements had each search's own bare slabs and joined cell, so it doesn't test a work that is found this way."], "why_null": "Values of bare_work_function_eV, work_of_separation_J_per_m2 and interface_dipole_eV that aren't known to be sound are left out."}, "run_times": ["structure search with the learned potential PET-MAD and D3 (270 atoms): 1,756 s on 16 vCPUs (AMD EPYC).", "r²SCAN+rVV10 potentials and edges of a bulk crystal in our DFT code (10 atoms): 12 s on 16 vCPUs (AMD EPYC).", "HSE06 band edges of a bulk crystal in our DFT code (10 atoms): 7 s on 16 vCPUs (AMD EPYC).", "r²SCAN+rVV10 relaxation of a slab in our DFT code, 5 runs (70 to 270 atoms): 206 to 1,458 s each on 16 vCPUs (Intel Xeon).", "r²SCAN+rVV10 single point of a slab in our DFT code, 2 runs (270 atoms): 666 to 832 s each on 60 vCPUs (Intel Xeon).", "r²SCAN+rVV10 single point of a slab in our DFT code, 3 runs (70 to 200 atoms): 159 to 289 s each on 16 vCPUs (Intel Xeon).", "r²SCAN+rVV10 single point of the table's slab in our DFT code (200 atoms): 233 s on 16 vCPUs (Intel Xeon).", "HSE06 band edges of Si₂N₂O, at listed points and over the zone, in our DFT code (10 atoms): 11 s on 16 vCPUs (AMD EPYC)."]}